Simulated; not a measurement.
{"material": "C2/c BiO₂(100) on F-43m GaP(110)", "family": "junctions of semiconductors and insulators", "design": {"substrate": "GaP", "film": "BiO2", "fit": 1}, "method": "One abrupt interface between two stoichiometric slabs in vacuum, at 0 K, with the film strained to the substrate. Indices are on the axes of each space group's standard setting. Each crystal was relaxed beforehand in r²SCAN+rVV10 in VASP. The learned potential PET-MAD ranked its faces and endings, and with D3 chose the arrangement, and but for magnetic metals and some other magnets set the film's thinning and inner displacements and each slab's far face, which DFT holds as they are. r²SCAN+rVV10 in our DFT code (PAW, 480 eV, dipole correction) relaxed up to 6 Å on each side of the interface, and the same atoms of each slab alone, for up to three pairs of endings. The values are those of the pair with the highest work of separation less the cost of its two cuts, which is the potential's less what the bare slabs gain in DFT. Band edges are those of the unstrained bulk crystals in HSE06, plus any spin–orbit shift from r²SCAN in VASP, lined up by the atoms' potentials in each slab's middle, and followed to the interface along any field there.", "check_against_measurements": {"summary": "The valence offsets were compared with published measurements on 103 pairs, whatever face was measured, and the conduction offsets on 40, many of them derived from measured gaps. They were 0.91 and 0.93 eV off (root mean square). Half of the valence offsets were within 0.38 eV, but 19 missed by over 1 eV, and the worst by 3.9 eV. Sorted afterwards, those with a face that is said to be made neutral by a partly filled plane, or with a warning of a field, did no better than predicting no change, and those with a gap of over 6 eV were about 1.2 eV off. The work and the dipole are unchecked. About a fifth of the library was added after this comparison: most of its magnets, ordered alloys and semimetals, every crystal of over 24 atoms, and those with Pr, Nd or a noble gas.", "properties": {"valence offset": {"bar": "missed, with a mean error in a change of 0.92 eV, against a bar of 0.35 and 1.76 for predicting no change", "least_change_taken_as_resolved": "0.95 eV"}, "conduction offset": {"bar": "missed, with a mean error in a change of 0.70 eV, against a bar of 0.35 and 1.42 for predicting no change", "least_change_taken_as_resolved": "0.95 eV"}}}, "known_limit": "Our DFT code often warns that a k-mesh, which is shifted off Γ, lacks the crystal's symmetry. For 107 bulk crystals with that warning, the HSE06 gaps were within 0.1 eV of VASP's. Its effect on the slabs is untested.", "warnings": ["Nothing tests how far the two crystals would react in time, or whether this interface could be grown. Other faces, endings or oxygen contents can give very different values."], "caution": "Some of these results are doubtful; see the notes after them.", "substrate": {"formula": "GaP", "space_group": "F-43m", "lattice_lengths_A": [5.434, 5.434, 5.434], "face": "(110)", "cells_in_the_ending": 1, "outer_planes_before_relaxing": "GaP, GaP at 1.9 Å", "on_the_relaxed_bare_face": "each element's outermost atom lies at a depth of 0.0 Å for P and 0.6 Å for Ga", "hse06_gap_eV": 2.21, "r2scan_rvv10_gap_without_spin_orbit_coupling_eV": 1.79, "spin_orbit_coupling_included": true, "bare_ionisation_energy_eV": 5.75, "bare_electron_affinity_eV": 3.53}, "film": {"formula": "BiO2", "space_group": "C2/c", "lattice_lengths_A": [12.357, 5.165, 5.562], "face": "(100)", "cells_in_the_ending": 1, "outer_planes_before_relaxing": "Bi, O₂ at 1.1 Å, O₂ at 2.1 Å, Bi₂ at 2.9 Å (the cut goes through a plane of Bi₂, and leaves it partly filled, with Bi)", "on_the_relaxed_bare_face": "each element's outermost atom lies at a depth of 0.0 Å for Bi and 0.5 Å for O", "note": "The lattice lengths are the unstrained crystal's, and the bare levels the strained film's.", "hse06_gap_eV": 2.31, "r2scan_rvv10_gap_without_spin_orbit_coupling_eV": 1.63, "spin_orbit_coupling_included": true, "bare_ionisation_energy_eV": 6.18, "bare_electron_affinity_eV": 3.88}, "fit": "3 cells of BiO₂(100) on 4 of GaP(110), with [001] along [001], in 83.5 Å² and 224 atoms; the film is strained by −0.8% and −2.3% in the plane and +1.7% along its normal", "values": {"valence_offset_eV": -1.09, "conduction_offset_eV": -0.99, "work_of_separation_J_per_m2": 0.83, "shortest_distance_across_A": 1.82, "interface_dipole_eV": -0.65, "alignment": "staggered (type II), with the lower conduction edge in BiO₂ and the higher valence edge in GaP"}, "standard_errors": {}, "definitions": {"valence_offset_eV": "The film's valence edge less the substrate's.", "conduction_offset_eV": "The film's conduction edge less the substrate's.", "work_of_separation_J_per_m2": "The energy to part the interface into two relaxed slabs, with the film still strained.", "shortest_distance_across_A": "The shortest distance between an atom of the substrate and one of the film.", "interface_dipole_eV": "How far joining raises the film's levels against the substrate's, from where a common vacuum level puts them."}, "search": ["the learned potential PET-MAD, with D3's dispersion, relaxed 32 placings, and has a work of separation of 0.88 J/m² for this one", "GaP ends, before relaxing and in one cell of its face, in GaP, GaP at 1.9 Å", "BiO₂ ends, before relaxing and in one cell of its face, in Bi, O₂ at 1.1 Å, O₂ at 2.1 Å, Bi₂ at 2.9 Å (the cut goes through a plane of Bi₂, and leaves it partly filled, with Bi)"], "other_endings": [], "bonding": "shortest distance across 1.82 Å (O–Ga, the film's atom first); contacts within 1.17 times their covalent radii and 0.7 Å of both atoms' shortest: O–Ga 4.8 per nm² at 1.82–1.90 Å, Bi–P 1.2 per nm² at 2.79 Å", "structure": {"cell_A": [[0.0, 5.434, 0.0], [-15.371, 0.0, 0.0], [0.0, 0.0, 56.0]], "symbols": "Ga P Ga P Ga P Ga P Ga P Ga P Ga P Ga P Ga P Ga P Ga P Ga P Ga P Ga P Ga P Ga P Ga P Ga P Ga P Ga P Ga P Ga P Ga P Ga P Ga P Ga P Ga P Ga P Ga P Ga P Ga P Ga P Ga P Ga P Ga P Ga P Ga P Ga P Ga P Ga P Bi O O O O Bi Bi O O O O Bi Bi O O O O Bi Bi O O O O Bi Bi O O O O Bi Bi O O O O Bi Bi O O O O Bi Bi O O O O Bi Bi O O O O Bi Bi O O O O Bi Bi O O O O Bi Bi O O O O Bi Bi O O O O Bi Bi O O O O Bi Bi O O O O Bi Bi O O O O Bi Bi O O O O Bi Bi O O O O Bi Bi O O O O Bi Bi O O O O Bi Bi O O O O Bi Bi O O O O Bi Bi O O O O Bi Bi O O O O Bi", "substrate_atoms": 80, "positions_from_the_learned_potential_A": [[-9.61, 2.34, 7.49], [-11.53, 1.2, 6.89], [-11.53, 0.0, 8.94], [-9.61, 4.08, 9.02], [-9.61, 2.7, 10.95], [-11.53, 1.34, 10.91], [-11.53, 0.0, 12.85], [-9.61, 4.08, 12.85], [-9.61, 2.72, 14.77], [-11.53, 1.36, 14.77], [-11.53, 0.0, 16.69], [-9.61, 4.08, 16.69], [-9.61, 2.72, 18.61], [-11.53, 1.36, 18.61], [-11.57, 0.07, 20.57], [-9.65, 4.13, 20.48], [-9.66, 2.81, 22.41], [-11.6, 1.54, 22.44], [-11.53, 0.06, 24.25], [-9.76, 3.94, 24.42], [-5.77, 2.34, 7.49], [-7.69, 1.2, 6.89], [-7.69, 0.0, 8.94], [-5.77, 4.08, 9.02], [-5.76, 2.7, 10.95], [-7.69, 1.34, 10.91], [-7.69, 0.0, 12.85], [-5.76, 4.08, 12.85], [-5.76, 2.72, 14.77], [-7.69, 1.36, 14.77], [-7.69, 0.0, 16.69], [-5.76, 4.08, 16.69], [-5.76, 2.72, 18.61], [-7.69, 1.36, 18.61], [-7.7, 5.42, 20.49], [-5.77, 4.07, 20.5], [-5.82, 2.7, 22.41], [-7.77, 1.39, 22.37], [-7.87, 5.1, 23.91], [-5.94, 3.96, 24.38], [-1.93, 2.34, 7.49], [-3.85, 1.2, 6.89], [-3.84, 0.0, 8.94], [-1.92, 4.08, 9.02], [-1.92, 2.7, 10.95], [-3.84, 1.34, 10.91], [-3.84, 0.0, 12.85], [-1.92, 4.08, 12.85], [-1.92, 2.72, 14.77], [-3.84, 1.36, 14.77], [-3.84, 0.0, 16.69], [-1.92, 4.08, 16.69], [-1.92, 2.72, 18.61], [-3.84, 1.36, 18.61], [-3.8, 5.39, 20.52], [-1.87, 3.98, 20.6], [-1.95, 2.65, 22.65], [-3.89, 1.33, 22.44], [-3.98, 5.01, 23.97], [-1.91, 4.21, 24.34], [-13.46, 2.34, 7.49], [-0.01, 1.2, 6.89], [-0.0, 0.0, 8.94], [-13.45, 4.08, 9.02], [-13.45, 2.7, 10.95], [-0.0, 1.34, 10.91], [0.0, 0.0, 12.85], [-13.45, 4.08, 12.85], [-13.45, 2.72, 14.77], [0.0, 1.36, 14.77], [0.0, 0.0, 16.69], [-13.45, 4.08, 16.69], [-13.45, 2.72, 18.61], [0.0, 1.36, 18.61], [-15.36, 0.0, 20.59], [-13.46, 4.09, 20.51], [-13.61, 2.87, 22.51], [-15.18, 1.1, 22.73], [-14.96, 4.62, 26.31], [-14.03, 4.9, 24.02], [-14.37, 2.59, 49.11], [-15.3, 4.42, 48.61], [-11.12, 1.78, 48.57], [-13.71, 1.25, 47.45], [-12.99, 3.74, 47.61], [-14.59, 4.9, 46.75], [-11.91, 2.17, 46.71], [-0.07, 3.21, 45.82], [-11.12, 0.43, 45.88], [-13.72, 5.38, 44.92], [-12.78, 2.65, 44.88], [-12.06, 4.52, 43.77], [-14.45, 1.8, 43.77], [-12.81, 0.93, 42.65], [-13.71, 3.65, 42.66], [-11.07, 3.09, 41.65], [-0.08, 0.37, 41.65], [-11.97, 1.4, 40.79], [-14.54, 4.12, 40.79], [-12.89, 5.16, 39.94], [-13.62, 2.44, 39.94], [-11.14, 1.88, 38.93], [-15.37, 4.59, 38.93], [-14.62, 1.0, 37.81], [-11.89, 3.72, 37.81], [-15.37, 2.85, 36.69], [-11.15, 0.13, 36.7], [-13.63, 5.0, 35.69], [-12.89, 2.29, 35.69], [-14.54, 3.32, 34.84], [-11.98, 0.6, 34.83], [-0.08, 1.64, 33.98], [-11.06, 4.36, 33.98], [-13.71, 3.79, 32.97], [-12.81, 1.07, 32.97], [-12.06, 2.92, 31.86], [-14.45, 0.2, 31.86], [-12.91, 4.69, 30.58], [-13.76, 2.06, 30.64], [-11.07, 1.58, 29.99], [-0.15, 4.31, 29.66], [-11.81, 5.31, 28.84], [-14.62, 2.66, 28.82], [-13.61, 4.16, 27.55], [-13.35, 1.46, 27.73], [-11.41, 0.69, 25.94], [-0.28, 2.93, 26.77], [-12.25, 2.58, 26.24], [-4.12, 2.59, 49.11], [-5.05, 4.42, 48.61], [-0.87, 1.78, 48.57], [-3.46, 1.25, 47.45], [-2.74, 3.74, 47.61], [-4.34, 4.9, 46.75], [-1.67, 2.17, 46.71], [-5.19, 3.21, 45.82], [-0.88, 0.43, 45.88], [-3.47, 5.38, 44.92], [-2.54, 2.65, 44.88], [-1.82, 4.52, 43.77], [-4.21, 1.8, 43.77], [-2.56, 0.93, 42.65], [-3.46, 3.65, 42.66], [-0.82, 3.09, 41.65], [-5.2, 0.37, 41.65], [-1.73, 1.4, 40.79], [-4.29, 4.12, 40.79], [-2.64, 5.16, 39.94], [-3.38, 2.44, 39.94], [-0.9, 1.88, 38.93], [-5.12, 4.59, 38.93], [-4.38, 1.0, 37.81], [-1.64, 3.72, 37.81], [-5.12, 2.85, 36.69], [-0.9, 0.13, 36.7], [-3.38, 5.0, 35.69], [-2.64, 2.29, 35.69], [-4.29, 3.32, 34.84], [-1.73, 0.6, 34.83], [-5.2, 1.64, 33.98], [-0.81, 4.36, 33.98], [-3.46, 3.79, 32.97], [-2.56, 1.07, 32.97], [-1.82, 2.92, 31.86], [-4.21, 0.2, 31.86], [-2.58, 4.77, 30.7], [-3.46, 2.06, 30.69], [-0.87, 1.59, 29.58], [-5.16, 4.36, 29.65], [-1.8, 5.29, 28.86], [-4.4, 2.59, 28.91], [-2.67, 3.53, 28.01], [-3.37, 0.93, 28.01], [-0.89, 0.31, 26.97], [-5.19, 2.85, 27.02], [-2.21, 2.19, 26.32], [-9.25, 2.59, 49.11], [-10.17, 4.42, 48.61], [-5.99, 1.78, 48.57], [-8.58, 1.25, 47.45], [-7.87, 3.74, 47.61], [-9.46, 4.9, 46.75], [-6.79, 2.17, 46.71], [-10.32, 3.21, 45.82], [-6.0, 0.43, 45.88], [-8.6, 5.38, 44.92], [-7.66, 2.65, 44.88], [-6.94, 4.52, 43.77], [-9.33, 1.8, 43.77], [-7.68, 0.93, 42.65], [-8.59, 3.65, 42.66], [-5.94, 3.09, 41.65], [-10.33, 0.37, 41.65], [-6.85, 1.4, 40.79], [-9.42, 4.12, 40.79], [-7.76, 5.16, 39.94], [-8.5, 2.44, 39.94], [-6.02, 1.88, 38.93], [-10.24, 4.59, 38.93], [-9.5, 1.0, 37.81], [-6.77, 3.72, 37.81], [-10.25, 2.85, 36.69], [-6.03, 0.13, 36.7], [-8.5, 5.0, 35.69], [-7.76, 2.29, 35.69], [-9.41, 3.32, 34.84], [-6.85, 0.6, 34.83], [-10.33, 1.64, 33.98], [-5.94, 4.36, 33.98], [-8.58, 3.79, 32.97], [-7.68, 1.07, 32.97], [-6.94, 2.92, 31.86], [-9.33, 0.2, 31.86], [-7.63, 4.78, 30.73], [-8.51, 2.0, 30.75], [-6.01, 1.57, 29.74], [-10.19, 4.31, 30.02], [-6.9, 5.3, 28.88], [-9.52, 2.62, 29.08], [-7.82, 3.53, 28.12], [-8.6, 1.02, 28.05], [-6.28, 0.27, 26.96], [-10.79, 3.23, 27.53], [-7.13, 2.17, 26.51]], "relaxed_positions_A": [[-9.61, 2.34, 7.49], [-11.53, 1.2, 6.89], [-11.53, 0.0, 8.94], [-9.61, 4.08, 9.02], [-9.61, 2.7, 10.95], [-11.53, 1.34, 10.91], [-11.53, 0.0, 12.85], [-9.61, 4.08, 12.85], [-9.61, 2.72, 14.77], [-11.53, 1.36, 14.77], [-11.53, 0.0, 16.69], [-9.61, 4.08, 16.69], [-9.61, 2.72, 18.61], [-11.53, 1.36, 18.61], [-11.57, 0.07, 20.57], [-9.64, 4.13, 20.5], [-9.64, 2.82, 22.43], [-11.58, 1.54, 22.45], [-11.56, 0.05, 24.25], [-9.77, 3.96, 24.46], [-5.77, 2.34, 7.49], [-7.69, 1.2, 6.89], [-7.69, 0.0, 8.94], [-5.77, 4.08, 9.02], [-5.76, 2.7, 10.95], [-7.69, 1.34, 10.91], [-7.69, 0.0, 12.85], [-5.76, 4.08, 12.85], [-5.76, 2.72, 14.77], [-7.69, 1.36, 14.77], [-7.69, 0.0, 16.69], [-5.76, 4.08, 16.69], [-5.76, 2.72, 18.61], [-7.69, 1.36, 18.61], [-7.69, 5.43, 20.5], [-5.76, 4.08, 20.51], [-5.8, 2.71, 22.42], [-7.75, 1.41, 22.39], [-7.89, 5.1, 23.89], [-5.95, 3.97, 24.39], [-1.93, 2.34, 7.49], [-3.85, 1.2, 6.89], [-3.84, 0.0, 8.94], [-1.92, 4.08, 9.02], [-1.92, 2.7, 10.95], [-3.84, 1.34, 10.91], [-3.84, 0.0, 12.85], [-1.92, 4.08, 12.85], [-1.92, 2.72, 14.77], [-3.84, 1.36, 14.77], [-3.84, 0.0, 16.69], [-1.92, 4.08, 16.69], [-1.92, 2.72, 18.61], [-3.84, 1.36, 18.61], [-3.8, 5.39, 20.53], [-1.86, 3.99, 20.6], [-1.92, 2.67, 22.64], [-3.88, 1.35, 22.45], [-4.0, 5.02, 23.95], [-1.93, 4.23, 24.36], [-13.46, 2.34, 7.49], [-0.01, 1.2, 6.89], [-0.0, 0.0, 8.94], [-13.45, 4.08, 9.02], [-13.45, 2.7, 10.95], [-0.0, 1.34, 10.91], [0.0, 0.0, 12.85], [-13.45, 4.08, 12.85], [-13.45, 2.72, 14.77], [0.0, 1.36, 14.77], [0.0, 0.0, 16.69], [-13.45, 4.08, 16.69], [-13.45, 2.72, 18.61], [0.0, 1.36, 18.61], [-15.35, 0.01, 20.59], [-13.46, 4.09, 20.52], [-13.59, 2.84, 22.51], [-15.18, 1.08, 22.75], [-14.96, 4.6, 26.29], [-14.0, 4.89, 24.03], [-14.37, 2.61, 49.08], [-15.3, 4.45, 48.58], [-11.11, 1.81, 48.54], [-13.71, 1.27, 47.42], [-12.99, 3.76, 47.58], [-14.58, 4.92, 46.71], [-11.91, 2.19, 46.68], [-0.07, 3.23, 45.79], [-11.12, 0.45, 45.85], [-13.72, 5.4, 44.89], [-12.78, 2.68, 44.85], [-12.06, 4.54, 43.74], [-14.45, 1.83, 43.74], [-12.81, 0.95, 42.62], [-13.71, 3.68, 42.62], [-11.06, 3.11, 41.61], [-0.08, 0.39, 41.62], [-11.97, 1.43, 40.76], [-14.54, 4.14, 40.76], [-12.89, 5.18, 39.91], [-13.62, 2.46, 39.91], [-11.14, 1.9, 38.9], [-15.37, 4.62, 38.9], [-14.62, 1.03, 37.78], [-11.89, 3.74, 37.78], [-15.37, 2.87, 36.66], [-11.15, 0.16, 36.67], [-13.63, 5.03, 35.66], [-12.89, 2.31, 35.66], [-14.54, 3.34, 34.8], [-11.98, 0.63, 34.8], [-0.08, 1.66, 33.95], [-11.06, 4.38, 33.95], [-13.71, 3.82, 32.94], [-12.81, 1.1, 32.94], [-12.06, 2.94, 31.83], [-14.45, 0.23, 31.82], [-12.92, 4.72, 30.56], [-13.76, 2.08, 30.63], [-11.05, 1.56, 29.99], [-0.2, 4.25, 29.7], [-11.8, 5.31, 28.81], [-14.63, 2.65, 28.81], [-13.64, 4.16, 27.58], [-13.35, 1.46, 27.74], [-11.41, 0.69, 25.95], [-0.28, 2.9, 26.75], [-12.26, 2.57, 26.23], [-4.12, 2.61, 49.08], [-5.05, 4.45, 48.58], [-0.87, 1.81, 48.54], [-3.46, 1.27, 47.42], [-2.74, 3.76, 47.58], [-4.34, 4.92, 46.71], [-1.66, 2.19, 46.68], [-5.19, 3.23, 45.79], [-0.88, 0.45, 45.85], [-3.47, 5.4, 44.89], [-2.54, 2.68, 44.85], [-1.81, 4.54, 43.74], [-4.2, 1.83, 43.74], [-2.56, 0.95, 42.62], [-3.46, 3.68, 42.62], [-0.82, 3.11, 41.61], [-5.2, 0.39, 41.62], [-1.73, 1.43, 40.76], [-4.29, 4.14, 40.76], [-2.64, 5.18, 39.91], [-3.38, 2.46, 39.91], [-0.9, 1.9, 38.9], [-5.12, 4.62, 38.9], [-4.38, 1.03, 37.78], [-1.64, 3.74, 37.78], [-5.12, 2.87, 36.66], [-0.9, 0.16, 36.67], [-3.38, 5.03, 35.66], [-2.64, 2.31, 35.66], [-4.29, 3.34, 34.8], [-1.73, 0.63, 34.8], [-5.2, 1.66, 33.95], [-0.81, 4.38, 33.95], [-3.46, 3.82, 32.94], [-2.56, 1.1, 32.94], [-1.81, 2.94, 31.83], [-4.2, 0.23, 31.82], [-2.59, 4.79, 30.68], [-3.47, 2.08, 30.69], [-0.85, 1.55, 29.6], [-5.19, 4.31, 29.67], [-1.8, 5.29, 28.83], [-4.41, 2.57, 28.89], [-2.67, 3.51, 28.01], [-3.39, 0.9, 28.03], [-0.87, 0.29, 26.99], [-5.2, 2.86, 27.02], [-2.24, 2.23, 26.27], [-9.25, 2.61, 49.08], [-10.17, 4.45, 48.58], [-5.99, 1.81, 48.54], [-8.58, 1.27, 47.42], [-7.87, 3.76, 47.58], [-9.46, 4.92, 46.71], [-6.79, 2.19, 46.68], [-10.32, 3.23, 45.79], [-6.0, 0.45, 45.85], [-8.6, 5.4, 44.89], [-7.66, 2.68, 44.85], [-6.94, 4.54, 43.74], [-9.33, 1.83, 43.74], [-7.68, 0.95, 42.62], [-8.59, 3.68, 42.62], [-5.94, 3.11, 41.61], [-10.32, 0.39, 41.62], [-6.85, 1.43, 40.76], [-9.41, 4.14, 40.76], [-7.76, 5.18, 39.91], [-8.5, 2.46, 39.91], [-6.02, 1.9, 38.9], [-10.24, 4.62, 38.9], [-9.5, 1.03, 37.78], [-6.77, 3.74, 37.78], [-10.24, 2.87, 36.66], [-6.02, 0.16, 36.67], [-8.5, 5.03, 35.66], [-7.76, 2.31, 35.66], [-9.41, 3.34, 34.8], [-6.85, 0.63, 34.8], [-10.32, 1.66, 33.95], [-5.94, 4.38, 33.95], [-8.58, 3.82, 32.94], [-7.68, 1.1, 32.94], [-6.94, 2.94, 31.83], [-9.33, 0.23, 31.82], [-7.64, 4.8, 30.71], [-8.51, 2.03, 30.75], [-6.0, 1.53, 29.75], [-10.21, 4.28, 30.02], [-6.9, 5.29, 28.86], [-9.53, 2.61, 29.06], [-7.82, 3.52, 28.12], [-8.61, 0.99, 28.07], [-6.27, 0.27, 26.97], [-10.8, 3.21, 27.53], [-7.14, 2.17, 26.49]], "largest_force_eV_per_A": 0.063}, "notes_on_the_results": {"warnings": ["BiO₂'s bare levels, and so the dipole, are those of its partly filled plane, and may be far from a real surface's. So may the line-up, where the crystals hardly bond.", "The joined cell has rearranged, moving an atom of Ga in GaP by 2.1 Å, and another search could end elsewhere.", "The crystals have begun to react or mix, and the values include that. These atoms have lost at least half of their shortest bonds to their own crystal, and are bonded to the other: 1 O of BiO₂ (from Bi to Ga)."]}, "run_times": ["structure search with the learned potential PET-MAD and D3 (224 atoms): 449 s on 16 vCPUs (Intel Xeon).", "r²SCAN+rVV10 potentials and edges of a bulk crystal in our DFT code, 2 runs (2 to 12 atoms): 3 to 20 s each on 16 vCPUs (AMD EPYC).", "HSE06 band edges of a bulk crystal in our DFT code, 2 runs (2 to 12 atoms): 8 to 13 s each on 16 vCPUs (AMD EPYC, Intel Xeon).", "r²SCAN+rVV10 relaxation of a slab in our DFT code, 3 runs (80 to 224 atoms): 85 to 2,062 s each on 16 vCPUs (Intel Xeon).", "r²SCAN+rVV10 single point of a slab in our DFT code, 3 runs (80 to 224 atoms): 38 to 503 s each on 16 vCPUs (Intel Xeon)."]}